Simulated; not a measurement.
{"material": "P4/nmm PrOBr(001) on P-43m Cu₃TaTe₄(100)", "family": "junctions of semiconductors and insulators", "design": {"substrate": "Cu3TaTe4", "film": "PrOBr", "fit": 1}, "method": "One abrupt interface between two stoichiometric slabs in vacuum, at 0 K, with the film strained to the substrate. Indices are on the axes of each space group's standard setting. Each crystal was relaxed beforehand in r²SCAN+rVV10 in VASP. The learned potential PET-MAD ranked its faces and endings, and with D3 chose the arrangement, and but for magnetic metals and some other magnets set the film's thinning and inner displacements and each slab's far face, which DFT holds as they are. r²SCAN+rVV10 in our DFT code (PAW, 480 eV, dipole correction) relaxed up to 6 Å on each side of the interface, and the same atoms of each slab alone, for up to three pairs of endings. The values are those of the pair with the highest work of separation less the cost of its two cuts, which is the potential's less what the bare slabs gain in DFT. Band edges are those of the unstrained bulk crystals in HSE06, plus any spin–orbit shift from r²SCAN in VASP, lined up by the atoms' potentials in each slab's middle, and followed to the interface along any field there.", "check_against_measurements": {"summary": "The valence offsets were compared with published measurements on 103 pairs, whatever face was measured, and the conduction offsets on 40, many of them derived from measured gaps. They were 0.91 and 0.93 eV off (root mean square). Half of the valence offsets were within 0.38 eV, but 19 missed by over 1 eV, and the worst by 3.9 eV. Sorted afterwards, those with a face that is said to be made neutral by a partly filled plane, or with a warning of a field, did no better than predicting no change, and those with a gap of over 6 eV were about 1.2 eV off. The work and the dipole are unchecked. About a fifth of the library was added after this comparison: most of its magnets, ordered alloys and semimetals, every crystal of over 24 atoms, and those with Pr, Nd or a noble gas.", "properties": {"valence offset": {"bar": "missed, with a mean error in a change of 0.92 eV, against a bar of 0.35 and 1.76 for predicting no change", "least_change_taken_as_resolved": "0.95 eV"}, "conduction offset": {"bar": "missed, with a mean error in a change of 0.70 eV, against a bar of 0.35 and 1.42 for predicting no change", "least_change_taken_as_resolved": "0.95 eV"}}}, "warnings": ["The 4f electrons of Pr are held in the core, as for a trivalent atom, by pslibrary's PAW files with an added f projector that was set by agreement with VASP.", "In real PrOBr, 4f levels can lie inside this gap, which may then be narrower by over 1 eV, with a higher valence edge, and neither code has them.", "Nothing tests how far the two crystals would react in time, or whether this interface could be grown. Other faces, endings or oxygen contents can give very different values."], "caution": "Some of these results are doubtful; see the notes after them.", "substrate": {"formula": "Cu3TaTe4", "space_group": "P-43m", "lattice_lengths_A": [5.907, 5.907, 5.907], "face": "(100)", "cells_in_the_ending": 2, "outer_planes_before_relaxing": "Cu, Te₄ at 1.4 Å, Cu₄Ta₂ at 3.0 Å", "on_the_relaxed_bare_face": "each element's outermost atom lies at a depth of 0.0 Å for Cu, 1.0 Å for Te and 2.6 Å for Ta", "hse06_gap_eV": 1.63, "r2scan_rvv10_gap_without_spin_orbit_coupling_eV": 1.26, "spin_orbit_coupling_included": true, "bare_ionisation_energy_eV": 4.78, "bare_electron_affinity_eV": 3.14}, "film": {"formula": "PrOBr", "space_group": "P4/nmm", "lattice_lengths_A": [4.102, 4.102, 7.367], "face": "(001)", "cells_in_the_ending": 1, "outer_planes_before_relaxing": "Br, Pr at 1.5 Å, O₂ at 2.7 Å", "on_the_relaxed_bare_face": "each element's outermost atom lies at a depth of 0.0 Å for Br, 1.6 Å for Pr and 2.7 Å for O", "note": "The lattice lengths are the unstrained crystal's, and the bare levels the strained film's.", "hse06_gap_eV": 5.38, "r2scan_rvv10_gap_without_spin_orbit_coupling_eV": 4.8, "spin_orbit_coupling_included": true, "bare_ionisation_energy_eV": 7.76, "bare_electron_affinity_eV": 2.38}, "fit": "4 cells of PrOBr(001) on 2 of Cu₃TaTe₄(100), with [110] along [001], in 69.8 Å² and 136 atoms; the film is strained by +1.8% and +1.8% in the plane and −2.5% along its normal", "values": {"valence_offset_eV": -2.75, "conduction_offset_eV": 1.0, "work_of_separation_J_per_m2": 0.51, "shortest_distance_across_A": 2.52, "interface_dipole_eV": 0.23, "alignment": "straddling (type I), with the lower conduction edge in Cu₃TaTe₄ and the higher valence edge in Cu₃TaTe₄"}, "standard_errors": {}, "definitions": {"valence_offset_eV": "The film's valence edge less the substrate's.", "conduction_offset_eV": "The film's conduction edge less the substrate's.", "work_of_separation_J_per_m2": "The energy to part the interface into two relaxed slabs, with the film still strained.", "shortest_distance_across_A": "The shortest distance between an atom of the substrate and one of the film.", "interface_dipole_eV": "How far joining raises the film's levels against the substrate's, from where a common vacuum level puts them."}, "search": ["the learned potential PET-MAD, with D3's dispersion, relaxed 32 placings, and has a work of separation of 0.54 J/m² for this one", "Cu₃TaTe₄(100) is made neutral by a partly filled outer plane, and ends, before relaxing and in 2 cells of its face, in Cu, Te₄ at 1.4 Å, Cu₄Ta₂ at 3.0 Å", "PrOBr ends, before relaxing and in one cell of its face, in Br, Pr at 1.5 Å, O₂ at 2.7 Å", "the potential has no spin, and was given La in place of Pr"], "other_endings": [], "bonding": "shortest distance across 2.52 Å (Br–Cu, the film's atom first); contacts within 1.17 times their covalent radii and 0.7 Å of both atoms' shortest: Br–Cu 2.9 per nm² at 2.52–2.53 Å", "structure": {"cell_A": [[0.0, 5.907, 0.0], [-11.815, 0.0, 0.0], [0.0, 0.0, 57.6]], "symbols": "Cu Te Te Te Te Cu Cu Ta Cu Cu Ta Te Te Te Te Cu Cu Te Te Te Te Cu Cu Ta Cu Cu Ta Te Te Te Te Cu Cu Te Te Te Te Cu Cu Ta Cu Cu Ta Te Te Te Te Cu Cu Te Te Te Te Cu Cu Ta Cu Cu Ta Te Te Te Te Cu Br Pr O O Pr Br Br Pr O O Pr Br Br Pr O O Pr Br Br Pr O O Pr Br Br Pr O O Pr Br Br Pr O O Pr Br Br Pr O O Pr Br Br Pr O O Pr Br Br Pr O O Pr Br Br Pr O O Pr Br Br Pr O O Pr Br Br Pr O O Pr Br", "substrate_atoms": 64, "positions_from_the_learned_potential_A": [[-2.96, 2.95, 6.59], [-1.37, 4.52, 7.66], [-4.54, 1.39, 7.66], [-7.37, 4.46, 7.61], [-10.35, 1.45, 7.61], [-11.8, 2.9, 9.18], [-2.96, 5.91, 9.18], [-2.96, 2.95, 9.22], [-5.93, 3.0, 9.18], [-8.87, 5.91, 9.17], [-8.86, 2.95, 9.15], [-4.49, 4.49, 10.72], [-1.43, 1.41, 10.72], [-10.4, 4.48, 10.71], [-7.33, 1.42, 10.7], [-2.95, 2.95, 12.13], [-8.86, 2.95, 12.13], [-1.42, 4.48, 13.55], [-4.48, 1.42, 13.55], [-7.33, 4.48, 13.55], [-10.39, 1.42, 13.55], [0.0, 2.95, 15.08], [-2.95, 0.0, 15.08], [-2.95, 2.95, 15.08], [-5.91, 2.95, 15.08], [-8.86, 0.0, 15.08], [-8.86, 2.95, 15.08], [-4.48, 4.48, 16.61], [-1.42, 1.42, 16.61], [-10.39, 4.48, 16.61], [-7.33, 1.42, 16.61], [-2.95, 2.95, 18.03], [-8.86, 2.95, 18.03], [-1.42, 4.48, 19.46], [-4.48, 1.42, 19.46], [-7.33, 4.48, 19.46], [-10.39, 1.42, 19.46], [0.0, 2.95, 20.99], [-2.95, 0.0, 20.99], [-2.95, 2.95, 20.99], [-5.91, 2.95, 20.99], [-8.86, 0.0, 20.99], [-8.86, 2.95, 20.99], [-4.48, 4.48, 22.52], [-1.42, 1.42, 22.52], [-10.39, 4.48, 22.52], [-7.33, 1.42, 22.52], [-2.95, 2.95, 23.94], [-8.86, 2.95, 23.94], [-1.43, 4.49, 25.37], [-4.48, 1.42, 25.37], [-7.32, 4.48, 25.34], [-10.41, 1.42, 25.33], [-0.02, 2.91, 26.89], [-2.95, 0.01, 26.93], [-2.96, 2.96, 26.91], [-5.88, 2.99, 26.9], [-8.86, 0.0, 26.85], [-8.86, 2.95, 26.84], [-4.46, 4.46, 28.46], [-1.46, 1.46, 28.46], [-10.42, 4.51, 28.37], [-7.3, 1.4, 28.37], [-8.85, 2.97, 29.6], [-1.48, 1.49, 51.01], [-10.34, 1.49, 49.43], [-0.0, 0.01, 48.26], [-0.0, 2.97, 48.25], [-1.48, 1.49, 47.07], [-10.34, 1.49, 45.59], [-1.48, 1.49, 43.64], [-10.34, 1.49, 42.17], [-0.01, 0.01, 41.02], [-0.01, 2.97, 41.02], [-1.48, 1.49, 39.87], [-10.34, 1.49, 38.41], [-1.48, 1.49, 36.46], [-10.35, 1.49, 35.0], [-0.0, 0.03, 33.79], [-0.0, 2.97, 33.8], [-1.5, 1.5, 32.6], [-10.29, 1.51, 31.08], [-7.39, 1.49, 51.01], [-4.43, 1.49, 49.43], [-5.91, 0.01, 48.26], [-5.91, 2.97, 48.25], [-7.39, 1.49, 47.07], [-4.44, 1.49, 45.59], [-7.39, 1.49, 43.64], [-4.44, 1.49, 42.17], [-5.91, 0.01, 41.02], [-5.91, 2.97, 41.02], [-7.39, 1.49, 39.87], [-4.44, 1.49, 38.41], [-7.39, 1.49, 36.46], [-4.43, 1.49, 34.98], [-5.91, 5.9, 33.79], [-5.91, 2.97, 33.8], [-7.37, 1.49, 32.65], [-4.47, 1.47, 31.1], [-4.43, 4.44, 51.01], [-1.48, 4.44, 49.43], [-2.95, 2.97, 48.26], [-2.96, 0.01, 48.25], [-4.44, 4.45, 47.07], [-1.48, 4.44, 45.59], [-4.43, 4.44, 43.64], [-1.48, 4.44, 42.17], [-2.96, 2.97, 41.02], [-2.96, 0.01, 41.02], [-4.44, 4.44, 39.87], [-1.48, 4.44, 38.41], [-4.43, 4.44, 36.46], [-1.48, 4.45, 34.98], [-2.96, 2.97, 33.79], [-2.96, 0.01, 33.79], [-4.41, 4.44, 32.6], [-1.44, 4.46, 31.1], [-10.34, 4.44, 51.01], [-7.39, 4.44, 49.43], [-8.86, 2.97, 48.26], [-8.86, 0.01, 48.25], [-10.34, 4.45, 47.07], [-7.39, 4.44, 45.59], [-10.34, 4.44, 43.64], [-7.39, 4.44, 42.17], [-8.87, 2.97, 41.02], [-8.87, 0.01, 41.02], [-10.34, 4.44, 39.87], [-7.39, 4.44, 38.41], [-10.34, 4.44, 36.46], [-7.38, 4.44, 35.0], [-8.86, 2.97, 33.8], [-8.86, 0.01, 33.8], [-10.36, 4.45, 32.65], [-7.44, 4.41, 31.08]], "relaxed_positions_A": [[-2.96, 2.95, 6.59], [-1.37, 4.52, 7.66], [-4.54, 1.39, 7.66], [-7.37, 4.46, 7.61], [-10.35, 1.45, 7.61], [-11.8, 2.9, 9.18], [-2.96, 5.91, 9.18], [-2.96, 2.95, 9.22], [-5.93, 3.0, 9.18], [-8.87, 5.91, 9.17], [-8.86, 2.95, 9.15], [-4.49, 4.49, 10.72], [-1.43, 1.41, 10.72], [-10.4, 4.48, 10.71], [-7.33, 1.42, 10.7], [-2.95, 2.95, 12.13], [-8.86, 2.95, 12.13], [-1.42, 4.48, 13.55], [-4.48, 1.42, 13.55], [-7.33, 4.48, 13.55], [-10.39, 1.42, 13.55], [0.0, 2.95, 15.08], [-2.95, 0.0, 15.08], [-2.95, 2.95, 15.08], [-5.91, 2.95, 15.08], [-8.86, 0.0, 15.08], [-8.86, 2.95, 15.08], [-4.48, 4.48, 16.61], [-1.42, 1.42, 16.61], [-10.39, 4.48, 16.61], [-7.33, 1.42, 16.61], [-2.95, 2.95, 18.03], [-8.86, 2.95, 18.03], [-1.42, 4.48, 19.46], [-4.48, 1.42, 19.46], [-7.33, 4.48, 19.46], [-10.39, 1.42, 19.46], [0.0, 2.95, 20.99], [-2.95, 0.0, 20.99], [-2.95, 2.95, 20.99], [-5.91, 2.95, 20.99], [-8.86, 0.0, 20.99], [-8.86, 2.95, 20.99], [-4.48, 4.48, 22.52], [-1.42, 1.42, 22.52], [-10.39, 4.48, 22.52], [-7.33, 1.42, 22.52], [-2.95, 2.95, 23.94], [-8.86, 2.95, 23.94], [-1.43, 4.49, 25.39], [-4.47, 1.42, 25.39], [-7.32, 4.49, 25.34], [-10.4, 1.42, 25.34], [-0.03, 2.91, 26.9], [-2.95, 0.0, 26.95], [-2.95, 2.96, 26.93], [-5.88, 3.0, 26.9], [-8.86, 0.0, 26.86], [-8.86, 2.96, 26.85], [-4.45, 4.45, 28.49], [-1.46, 1.46, 28.49], [-10.43, 4.51, 28.36], [-7.3, 1.4, 28.36], [-8.86, 2.96, 29.6], [-1.48, 1.48, 50.94], [-10.34, 1.49, 49.36], [0.0, 0.01, 48.19], [-0.0, 2.97, 48.18], [-1.48, 1.49, 47.0], [-10.34, 1.49, 45.52], [-1.48, 1.49, 43.57], [-10.34, 1.49, 42.1], [-0.0, 0.01, 40.95], [-0.0, 2.96, 40.95], [-1.48, 1.49, 39.8], [-10.34, 1.49, 38.34], [-1.48, 1.49, 36.39], [-10.34, 1.49, 34.94], [0.0, 0.03, 33.76], [-0.0, 2.96, 33.77], [-1.5, 1.49, 32.59], [-10.29, 1.51, 31.09], [-7.39, 1.48, 50.94], [-4.43, 1.49, 49.36], [-5.91, 0.01, 48.19], [-5.91, 2.97, 48.18], [-7.39, 1.49, 47.0], [-4.43, 1.49, 45.52], [-7.39, 1.49, 43.57], [-4.43, 1.49, 42.1], [-5.91, 0.01, 40.95], [-5.91, 2.96, 40.95], [-7.39, 1.49, 39.8], [-4.43, 1.49, 38.34], [-7.39, 1.49, 36.39], [-4.43, 1.48, 34.91], [-5.91, 5.9, 33.76], [-5.91, 2.97, 33.77], [-7.37, 1.49, 32.65], [-4.48, 1.47, 31.12], [-4.43, 4.44, 50.94], [-1.48, 4.44, 49.36], [-2.95, 2.96, 48.19], [-2.95, 0.01, 48.18], [-4.43, 4.44, 47.0], [-1.48, 4.44, 45.52], [-4.43, 4.44, 43.57], [-1.48, 4.44, 42.1], [-2.96, 2.96, 40.95], [-2.96, 0.01, 40.95], [-4.43, 4.44, 39.8], [-1.48, 4.44, 38.34], [-4.43, 4.44, 36.39], [-1.48, 4.44, 34.91], [-2.96, 2.96, 33.76], [-2.96, 0.01, 33.76], [-4.41, 4.43, 32.59], [-1.43, 4.46, 31.12], [-10.34, 4.44, 50.94], [-7.39, 4.44, 49.36], [-8.86, 2.96, 48.19], [-8.86, 0.01, 48.18], [-10.34, 4.44, 47.0], [-7.39, 4.44, 45.52], [-10.34, 4.44, 43.57], [-7.39, 4.44, 42.1], [-8.86, 2.96, 40.95], [-8.87, 0.01, 40.95], [-10.34, 4.44, 39.8], [-7.39, 4.44, 38.34], [-10.34, 4.44, 36.39], [-7.38, 4.44, 34.94], [-8.86, 2.96, 33.78], [-8.86, 0.01, 33.78], [-10.35, 4.44, 32.65], [-7.44, 4.41, 31.09]], "largest_force_eV_per_A": 0.045}, "notes_on_the_results": {"warnings": ["Cu₃TaTe₄'s bare levels, and so the dipole, are those of its partly filled plane, and may be far from a real surface's. So may the line-up, where the crystals hardly bond."]}, "run_times": ["structure search with the learned potential PET-MAD and D3 (136 atoms): 165 s on 16 vCPUs (AMD EPYC).", "r²SCAN+rVV10 potentials and edges of a bulk crystal in our DFT code, 2 runs (6 to 8 atoms): 8 to 11 s each on 16 vCPUs (AMD EPYC).", "HSE06 band edges of a bulk crystal in our DFT code (8 atoms): 18 s on 16 vCPUs (AMD EPYC).", "HSE06 band edges of a bulk crystal in our DFT code (6 atoms): 23 s on 16 vCPUs (AMD EPYC).", "r²SCAN+rVV10 relaxation of a slab in our DFT code, 3 runs (64 to 136 atoms): 46 to 939 s each on 16 vCPUs (AMD EPYC, Intel Xeon).", "r²SCAN+rVV10 single point of a slab in our DFT code, 3 runs (64 to 136 atoms): 36 to 324 s each on 16 vCPUs (AMD EPYC, Intel Xeon)."]}